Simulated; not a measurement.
{"material": "Fm-3m CaF₂(111) on Cmcm KCuO₂(010)", "family": "junctions of semiconductors and insulators", "design": {"substrate": "KCuO2", "film": "CaF2", "fit": 1}, "method": "One abrupt interface between two stoichiometric slabs in vacuum, at 0 K, with the film strained to the substrate. Indices are on the axes of each space group's standard setting. Each crystal was relaxed beforehand in r²SCAN+rVV10 in VASP. The learned potential PET-MAD ranked its faces and endings, and with D3 chose the arrangement, and but for magnetic metals and some other magnets set the film's thinning and inner displacements and each slab's far face, which DFT holds as they are. r²SCAN+rVV10 in our DFT code (PAW, 480 eV, dipole correction) relaxed up to 6 Å on each side of the interface, and the same atoms of each slab alone, for up to three pairs of endings. The values are those of the pair with the highest work of separation less the cost of its two cuts, which is the potential's less what the bare slabs gain in DFT. Band edges are those of the unstrained bulk crystals in HSE06, plus any spin–orbit shift from r²SCAN in VASP, lined up by the atoms' potentials in each slab's middle, and followed to the interface along any field there.", "check_against_measurements": {"summary": "The valence offsets were compared with published measurements on 103 pairs, whatever face was measured, and the conduction offsets on 40, many of them derived from measured gaps. They were 0.91 and 0.93 eV off (root mean square). Half of the valence offsets were within 0.38 eV, but 19 missed by over 1 eV, and the worst by 3.9 eV. Sorted afterwards, those with a face that is said to be made neutral by a partly filled plane, or with a warning of a field, did no better than predicting no change, and those with a gap of over 6 eV were about 1.2 eV off. The work and the dipole are unchecked. About a fifth of the library was added after this comparison: most of its magnets, ordered alloys and semimetals, every crystal of over 24 atoms, and those with Pr, Nd or a noble gas.", "properties": {"valence offset": {"bar": "missed, with a mean error in a change of 0.92 eV, against a bar of 0.35 and 1.76 for predicting no change", "least_change_taken_as_resolved": "0.95 eV"}, "conduction offset": {"bar": "missed, with a mean error in a change of 0.70 eV, against a bar of 0.35 and 1.42 for predicting no change", "least_change_taken_as_resolved": "0.95 eV"}}}, "known_limit": "Our DFT code often warns that a k-mesh, which is shifted off Γ, lacks the crystal's symmetry. For 107 bulk crystals with that warning, the HSE06 gaps were within 0.1 eV of VASP's. Its effect on the slabs is untested.", "warnings": ["Nothing tests how far the two crystals would react in time, or whether this interface could be grown. Other faces, endings or oxygen contents can give very different values."], "substrate": {"formula": "KCuO2", "space_group": "Cmcm", "lattice_lengths_A": [4.301, 11.591, 5.406], "face": "(010)", "cells_in_the_ending": 1, "outer_planes_before_relaxing": "K, O₂ at 1.1 Å, Cu₂ at 2.3 Å", "on_the_relaxed_bare_face": "each element's outermost atom lies at a depth of 0.0 Å for K, 0.9 Å for O and 2.1 Å for Cu", "hse06_gap_eV": 2.94, "r2scan_rvv10_gap_without_spin_orbit_coupling_eV": 1.23, "spin_orbit_coupling_included": true, "bare_ionisation_energy_eV": 4.31, "bare_electron_affinity_eV": 1.37}, "film": {"formula": "CaF2", "space_group": "Fm-3m", "lattice_lengths_A": [5.427, 5.427, 5.427], "face": "(111)", "cells_in_the_ending": 1, "outer_planes_before_relaxing": "F, Ca at 0.8 Å, F at 1.6 Å", "on_the_relaxed_bare_face": "each element's outermost atom lies at a depth of 0.0 Å for F and 0.8 Å for Ca", "note": "The lattice lengths are the unstrained crystal's, and the bare levels the strained film's.", "hse06_gap_eV": 9.49, "r2scan_rvv10_gap_without_spin_orbit_coupling_eV": 7.94, "spin_orbit_coupling_included": false, "bare_ionisation_energy_eV": 9.56, "bare_electron_affinity_eV": 0.07}, "fit": "7 cells of CaF₂(111) on 4 of KCuO₂(010), with [1-21] along [10-1], in 93.0 Å² and 254 atoms; the film is strained by +4.4% and −0.2% in the plane and −1.9% along its normal", "values": {"valence_offset_eV": -4.92, "conduction_offset_eV": 1.63, "work_of_separation_J_per_m2": 0.16, "shortest_distance_across_A": 2.68, "interface_dipole_eV": 0.33, "alignment": "straddling (type I), with the lower conduction edge in KCuO₂ and the higher valence edge in KCuO₂"}, "standard_errors": {}, "definitions": {"valence_offset_eV": "The film's valence edge less the substrate's.", "conduction_offset_eV": "The film's conduction edge less the substrate's.", "work_of_separation_J_per_m2": "The energy to part the interface into two relaxed slabs, with the film still strained.", "shortest_distance_across_A": "The shortest distance between an atom of the substrate and one of the film.", "interface_dipole_eV": "How far joining raises the film's levels against the substrate's, from where a common vacuum level puts them."}, "search": ["the learned potential PET-MAD, with D3's dispersion, relaxed 32 placings, and has a work of separation of 0.38 J/m² for this one", "KCuO₂ ends, before relaxing and in one cell of its face, in K, O₂ at 1.1 Å, Cu₂ at 2.3 Å", "CaF₂ ends, before relaxing and in one cell of its face, in F, Ca at 0.8 Å, F at 1.6 Å"], "other_endings": [], "bonding": "shortest distance across 2.68 Å (F–K, the film's atom first); contacts within 1.17 times their covalent radii and 0.7 Å of both atoms' shortest: F–K 3.2 per nm² at 2.68–3.00 Å, Ca–K 2.2 per nm² at 3.52 Å", "structure": {"cell_A": [[4.301, 5.406, 0.0], [-8.602, 10.813, 0.0], [0.0, 0.0, 56.0]], "symbols": "K O O Cu Cu O O K K O O Cu Cu O O K K O O Cu Cu O O K K O O Cu Cu O O K K O O Cu Cu O O K K O O Cu Cu O O K K O O Cu Cu O O K K O O Cu Cu O O K K O O Cu Cu O O K K O O Cu Cu O O K K O O Cu Cu O O K K O O Cu Cu O O K K O O Cu Cu O O K K O O Cu Cu O O K K O O Cu Cu O O K K O O Cu Cu O O K F Ca F F Ca F F Ca F F Ca F F Ca F F Ca F F Ca F F Ca F F Ca F F Ca F F Ca F F Ca F F Ca F F Ca F F Ca F F Ca F F Ca F F Ca F F Ca F F Ca F F Ca F F Ca F F Ca F F Ca F F Ca F F Ca F F Ca F F Ca F F Ca F F Ca F F Ca F F Ca F F Ca F F Ca F F Ca F F Ca F F Ca F F Ca F F Ca F F Ca F F Ca F F Ca F", "substrate_atoms": 128, "positions_from_the_learned_potential_A": [[-2.14, 6.76, 7.45], [-4.3, 8.08, 8.36], [-4.3, 5.43, 8.36], [0.0, 9.46, 9.54], [-4.3, 6.76, 9.61], [-4.3, 8.14, 10.79], [-4.3, 10.78, 10.79], [-2.14, 9.46, 11.88], [-4.3, 6.76, 13.04], [-2.15, 8.08, 14.13], [-2.15, 5.43, 14.13], [-2.15, 9.46, 15.33], [-2.15, 6.76, 15.39], [-2.15, 8.14, 16.58], [-2.15, 10.79, 16.58], [-4.3, 9.46, 17.67], [-2.15, 6.76, 18.84], [-4.3, 8.08, 19.93], [-4.3, 5.43, 19.93], [-0.0, 9.46, 21.12], [-4.3, 6.76, 21.18], [-4.3, 8.14, 22.38], [-4.3, 10.79, 22.38], [-2.15, 9.46, 23.47], [-4.31, 6.75, 24.64], [-2.18, 8.08, 25.7], [-2.15, 5.43, 25.7], [-2.2, 9.46, 26.88], [-2.16, 6.76, 26.95], [-2.2, 8.13, 28.12], [-2.18, 10.77, 28.12], [-0.0, 9.41, 29.04], [-2.14, 12.16, 7.45], [-4.3, 13.49, 8.36], [-4.3, 10.84, 8.36], [-4.3, 9.46, 9.54], [-4.3, 12.16, 9.61], [-4.3, 13.54, 10.79], [-4.3, 16.19, 10.79], [-6.45, 9.46, 11.88], [-4.3, 12.16, 13.04], [-2.15, 13.49, 14.13], [-2.15, 10.84, 14.13], [-6.45, 9.46, 15.33], [-2.15, 12.16, 15.39], [-6.45, 8.14, 16.58], [-6.45, 10.79, 16.58], [-4.3, 14.87, 17.67], [-2.15, 12.16, 18.84], [-4.3, 13.49, 19.93], [-4.3, 10.84, 19.93], [-4.3, 9.46, 21.12], [-4.3, 12.16, 21.18], [-4.3, 13.54, 22.38], [-4.3, 16.19, 22.38], [-6.45, 9.46, 23.47], [-4.3, 12.17, 24.64], [-2.14, 13.49, 25.72], [-2.17, 10.84, 25.7], [-6.4, 9.46, 26.9], [-2.15, 12.16, 26.96], [-6.4, 8.13, 28.14], [-6.38, 10.79, 28.14], [-4.3, 9.45, 29.23], [-6.45, 12.16, 7.45], [0.0, 2.68, 8.36], [0.01, 0.03, 8.36], [-4.3, 14.87, 9.54], [0.0, 1.35, 9.61], [-0.0, 2.73, 10.79], [0.0, 5.38, 10.79], [2.16, 4.05, 11.88], [0.0, 1.35, 13.04], [-6.45, 13.49, 14.13], [-6.45, 10.84, 14.13], [2.15, 4.05, 15.33], [-6.45, 12.16, 15.39], [2.15, 2.73, 16.58], [2.15, 5.38, 16.58], [0.0, 4.05, 17.67], [-6.45, 12.16, 18.84], [0.0, 2.68, 19.93], [0.0, 0.03, 19.93], [-4.3, 14.87, 21.12], [0.0, 1.35, 21.18], [0.0, 2.73, 22.38], [0.0, 5.38, 22.38], [2.15, 4.05, 23.47], [0.01, 1.35, 24.65], [-6.45, 13.49, 25.71], [-6.43, 10.84, 25.71], [2.16, 4.05, 26.89], [-6.43, 12.17, 26.96], [2.17, 2.73, 28.13], [2.2, 5.38, 28.13], [-4.24, 14.86, 29.1], [2.16, 6.76, 7.45], [0.0, 8.08, 8.36], [0.01, 5.43, 8.36], [0.0, 4.06, 9.54], [0.0, 6.76, 9.61], [-0.0, 8.14, 10.79], [0.0, 10.78, 10.79], [-2.14, 4.05, 11.88], [0.0, 6.76, 13.04], [2.15, 8.08, 14.13], [2.15, 5.43, 14.13], [-2.15, 4.05, 15.33], [2.15, 6.76, 15.39], [-2.15, 2.73, 16.58], [-2.15, 5.38, 16.58], [0.0, 9.46, 17.67], [2.15, 6.76, 18.84], [0.0, 8.08, 19.93], [0.0, 5.43, 19.93], [-0.0, 4.05, 21.12], [0.0, 6.76, 21.18], [0.0, 8.14, 22.38], [0.0, 10.79, 22.38], [-2.15, 4.05, 23.47], [0.01, 6.76, 24.65], [-2.13, 2.67, 25.71], [2.15, 5.44, 25.71], [-2.1, 4.06, 26.89], [2.19, 6.76, 26.96], [-2.05, 2.74, 28.13], [-2.11, 5.38, 28.12], [0.05, 4.15, 29.21], [-5.99, 11.83, 48.55], [1.79, 3.06, 47.78], [-4.56, 13.63, 47.02], [1.79, 3.02, 45.47], [-4.57, 13.58, 44.72], [-6.0, 11.78, 43.97], [-4.56, 13.54, 42.39], [-6.0, 11.74, 41.64], [1.78, 3.0, 40.89], [-6.0, 11.73, 39.32], [1.78, 2.99, 38.57], [-4.57, 13.56, 37.82], [1.79, 2.94, 36.22], [-4.57, 13.5, 35.5], [-6.0, 11.71, 34.68], [-4.58, 13.45, 33.11], [-6.02, 11.7, 32.37], [1.7, 2.97, 31.6], [3.23, 4.88, 48.55], [2.4, 6.92, 47.78], [0.36, 1.27, 47.02], [2.4, 6.88, 45.47], [0.35, 1.22, 44.72], [3.22, 4.83, 43.97], [0.35, 1.18, 42.39], [3.22, 4.79, 41.64], [2.4, 6.86, 40.89], [3.22, 4.78, 39.32], [2.4, 6.85, 38.57], [0.35, 1.2, 37.82], [2.4, 6.81, 36.22], [0.36, 1.14, 35.52], [3.22, 4.75, 34.73], [0.36, 1.08, 33.16], [3.17, 4.74, 32.48], [2.37, 6.76, 31.69], [0.16, 7.2, 48.55], [-0.67, 9.24, 47.78], [-2.72, 3.59, 47.02], [-0.67, 9.2, 45.47], [-2.73, 3.54, 44.72], [0.14, 7.14, 43.97], [-2.72, 3.5, 42.39], [0.15, 7.11, 41.64], [-0.67, 9.18, 40.89], [0.15, 7.1, 39.32], [-0.67, 9.17, 38.57], [-2.72, 3.51, 37.82], [-0.68, 9.15, 36.21], [-2.73, 3.48, 35.52], [0.14, 7.09, 34.73], [-2.73, 3.46, 33.18], [0.17, 7.05, 32.47], [-0.62, 9.11, 31.57], [-0.46, 3.34, 48.55], [-1.28, 5.38, 47.78], [0.97, 5.13, 47.02], [-1.28, 5.34, 45.47], [0.96, 5.08, 44.72], [-0.47, 3.28, 43.97], [0.97, 5.04, 42.39], [-0.47, 3.25, 41.64], [-1.29, 5.32, 40.89], [-0.47, 3.24, 39.32], [-1.29, 5.31, 38.57], [0.96, 5.06, 37.82], [-1.29, 5.28, 36.22], [0.96, 5.02, 35.53], [-0.48, 3.19, 34.75], [0.93, 4.97, 33.21], [-0.5, 3.15, 32.51], [-1.24, 5.16, 31.56], [-2.91, 9.52, 48.55], [-3.74, 11.56, 47.78], [-1.49, 11.31, 47.02], [-3.74, 11.52, 45.47], [-1.5, 11.26, 44.72], [-2.93, 9.46, 43.97], [-1.49, 11.22, 42.39], [-2.93, 9.43, 41.64], [-3.75, 11.5, 40.89], [-2.92, 9.42, 39.32], [-3.75, 11.49, 38.57], [-1.49, 11.24, 37.82], [-3.74, 11.45, 36.21], [-1.49, 11.22, 35.5], [-2.93, 9.4, 34.7], [-1.48, 11.17, 33.11], [-2.9, 9.38, 32.46], [-3.79, 11.32, 31.53], [-3.53, 5.65, 48.55], [-4.36, 7.7, 47.78], [-2.1, 7.45, 47.02], [-4.36, 7.65, 45.47], [-2.11, 7.4, 44.72], [-3.54, 5.6, 43.97], [-2.1, 7.36, 42.39], [-3.54, 5.57, 41.64], [-4.36, 7.63, 40.89], [-3.54, 5.56, 39.32], [-4.36, 7.63, 38.57], [-2.11, 7.38, 37.82], [-4.36, 7.6, 36.21], [-2.1, 7.35, 35.52], [-3.54, 5.56, 34.7], [-2.08, 7.3, 33.14], [-3.5, 5.55, 32.43], [-4.33, 7.61, 31.55], [-2.3, 13.38, 48.55], [-7.43, 10.01, 47.78], [-5.17, 9.76, 47.02], [-7.43, 9.97, 45.47], [-5.18, 9.72, 44.72], [-2.31, 13.32, 43.97], [-5.18, 9.67, 42.39], [-2.31, 13.29, 41.64], [-7.43, 9.95, 40.89], [-2.31, 13.28, 39.32], [-7.43, 9.94, 38.57], [-5.18, 9.69, 37.82], [-7.42, 9.89, 36.21], [-5.19, 9.66, 35.49], [-2.32, 13.25, 34.67], [-5.21, 9.61, 33.12], [-2.32, 13.21, 32.39], [-7.51, 9.82, 31.52]], "relaxed_positions_A": [[-2.14, 6.76, 7.45], [-4.3, 8.08, 8.36], [-4.3, 5.43, 8.36], [0.0, 9.46, 9.54], [-4.3, 6.76, 9.61], [-4.3, 8.14, 10.79], [-4.3, 10.78, 10.79], [-2.14, 9.46, 11.88], [-4.3, 6.76, 13.04], [-2.15, 8.08, 14.13], [-2.15, 5.43, 14.13], [-2.15, 9.46, 15.33], [-2.15, 6.76, 15.39], [-2.15, 8.14, 16.58], [-2.15, 10.79, 16.58], [-4.3, 9.46, 17.67], [-2.15, 6.76, 18.84], [-4.3, 8.08, 19.93], [-4.3, 5.43, 19.93], [0.0, 9.46, 21.12], [-4.3, 6.76, 21.18], [-4.3, 8.14, 22.38], [-4.3, 10.79, 22.38], [-2.15, 9.46, 23.47], [-4.31, 6.75, 24.63], [-2.18, 8.08, 25.73], [-2.15, 5.44, 25.73], [-2.2, 9.46, 26.91], [-2.17, 6.76, 26.98], [-2.2, 8.14, 28.16], [-2.18, 10.78, 28.17], [-0.02, 9.41, 28.99], [-2.14, 12.16, 7.45], [-4.3, 13.49, 8.36], [-4.3, 10.84, 8.36], [-4.3, 9.46, 9.54], [-4.3, 12.16, 9.61], [-4.3, 13.54, 10.79], [-4.3, 16.19, 10.79], [-6.45, 9.46, 11.88], [-4.3, 12.16, 13.04], [-2.15, 13.49, 14.13], [-2.15, 10.84, 14.13], [-6.45, 9.46, 15.33], [-2.15, 12.16, 15.39], [-6.45, 8.14, 16.58], [-6.45, 10.79, 16.58], [-4.3, 14.87, 17.67], [-2.15, 12.16, 18.84], [-4.3, 13.49, 19.93], [-4.3, 10.84, 19.93], [-4.3, 9.46, 21.12], [-4.3, 12.16, 21.18], [-4.3, 13.54, 22.38], [-4.3, 16.19, 22.38], [-6.45, 9.46, 23.47], [-4.29, 12.17, 24.64], [-2.13, 13.49, 25.75], [-2.17, 10.85, 25.74], [-6.41, 9.46, 26.93], [-2.15, 12.16, 27.0], [-6.42, 8.14, 28.19], [-6.4, 10.79, 28.18], [-4.31, 9.45, 29.14], [-6.45, 12.16, 7.45], [0.0, 2.68, 8.36], [0.01, 0.03, 8.36], [-4.3, 14.87, 9.54], [0.0, 1.35, 9.61], [-0.0, 2.73, 10.79], [0.0, 5.38, 10.79], [2.16, 4.05, 11.88], [0.0, 1.35, 13.04], [-6.45, 13.49, 14.13], [-6.45, 10.84, 14.13], [2.15, 4.05, 15.33], [-6.45, 12.16, 15.39], [2.15, 2.73, 16.58], [2.15, 5.38, 16.58], [0.0, 4.05, 17.67], [-6.45, 12.16, 18.84], [0.0, 2.68, 19.93], [0.0, 0.03, 19.93], [-4.3, 14.87, 21.12], [0.0, 1.35, 21.18], [0.0, 2.73, 22.38], [0.0, 5.38, 22.38], [2.15, 4.05, 23.47], [0.02, 1.35, 24.64], [-6.45, 13.49, 25.74], [-6.42, 10.84, 25.75], [2.16, 4.06, 26.91], [-6.43, 12.17, 26.99], [2.17, 2.74, 28.16], [2.18, 5.38, 28.17], [-4.25, 14.87, 29.03], [2.16, 6.76, 7.45], [0.0, 8.08, 8.36], [0.01, 5.43, 8.36], [0.0, 4.06, 9.54], [0.0, 6.76, 9.61], [-0.0, 8.14, 10.79], [0.0, 10.78, 10.79], [-2.14, 4.05, 11.88], [0.0, 6.76, 13.04], [2.15, 8.08, 14.13], [2.15, 5.43, 14.13], [-2.15, 4.05, 15.33], [2.15, 6.76, 15.39], [-2.15, 2.73, 16.58], [-2.15, 5.38, 16.58], [0.0, 9.46, 17.67], [2.15, 6.76, 18.84], [0.0, 8.08, 19.93], [0.0, 5.43, 19.93], [0.0, 4.05, 21.12], [0.0, 6.76, 21.18], [0.0, 8.14, 22.38], [0.0, 10.79, 22.38], [-2.15, 4.05, 23.47], [0.01, 6.76, 24.64], [-2.12, 2.67, 25.74], [2.16, 5.44, 25.74], [-2.12, 4.06, 26.91], [2.18, 6.76, 26.99], [-2.1, 2.74, 28.17], [-2.15, 5.38, 28.16], [0.03, 4.13, 29.1], [-5.99, 11.83, 48.47], [1.79, 3.06, 47.7], [-4.56, 13.62, 46.93], [1.79, 3.01, 45.39], [-4.57, 13.57, 44.63], [-6.0, 11.77, 43.88], [-4.56, 13.53, 42.31], [-6.0, 11.74, 41.56], [1.78, 2.99, 40.81], [-6.0, 11.73, 39.23], [1.79, 2.98, 38.48], [-4.56, 13.55, 37.73], [1.79, 2.94, 36.17], [-4.57, 13.49, 35.4], [-6.0, 11.71, 34.64], [-4.58, 13.44, 33.08], [-6.03, 11.68, 32.29], [1.71, 2.95, 31.63], [3.23, 4.88, 48.47], [2.4, 6.92, 47.7], [0.36, 1.26, 46.93], [2.4, 6.88, 45.39], [0.35, 1.21, 44.63], [3.22, 4.82, 43.88], [0.35, 1.17, 42.31], [3.22, 4.79, 41.56], [2.4, 6.86, 40.81], [3.22, 4.78, 39.23], [2.4, 6.85, 38.48], [0.35, 1.19, 37.73], [2.39, 6.8, 36.17], [0.36, 1.14, 35.42], [3.22, 4.74, 34.68], [0.36, 1.07, 33.13], [3.17, 4.72, 32.4], [2.38, 6.77, 31.73], [0.16, 7.19, 48.47], [-0.67, 9.23, 47.7], [-2.72, 3.58, 46.93], [-0.67, 9.19, 45.39], [-2.72, 3.53, 44.63], [0.14, 7.14, 43.88], [-2.72, 3.49, 42.31], [0.15, 7.1, 41.56], [-0.67, 9.17, 40.81], [0.15, 7.09, 39.23], [-0.67, 9.16, 38.48], [-2.72, 3.51, 37.73], [-0.68, 9.14, 36.16], [-2.73, 3.47, 35.42], [0.15, 7.09, 34.67], [-2.73, 3.47, 33.14], [0.17, 7.03, 32.36], [-0.62, 9.11, 31.59], [-0.46, 3.33, 48.47], [-1.28, 5.37, 47.7], [0.97, 5.12, 46.93], [-1.28, 5.33, 45.39], [0.96, 5.08, 44.63], [-0.47, 3.28, 43.88], [0.97, 5.03, 42.31], [-0.47, 3.24, 41.56], [-1.29, 5.31, 40.81], [-0.47, 3.23, 39.23], [-1.29, 5.3, 38.48], [0.97, 5.05, 37.73], [-1.29, 5.27, 36.17], [0.96, 5.01, 35.44], [-0.48, 3.19, 34.7], [0.94, 4.96, 33.17], [-0.5, 3.14, 32.43], [-1.23, 5.18, 31.6], [-2.91, 9.51, 48.47], [-3.74, 11.55, 47.7], [-1.49, 11.3, 46.93], [-3.74, 11.51, 45.39], [-1.5, 11.25, 44.63], [-2.93, 9.46, 43.88], [-1.49, 11.21, 42.31], [-2.93, 9.42, 41.56], [-3.74, 11.49, 40.81], [-2.92, 9.41, 39.23], [-3.74, 11.48, 38.48], [-1.49, 11.23, 37.73], [-3.74, 11.44, 36.16], [-1.49, 11.21, 35.4], [-2.93, 9.4, 34.64], [-1.47, 11.16, 33.08], [-2.89, 9.37, 32.37], [-3.78, 11.34, 31.57], [-3.53, 5.65, 48.47], [-4.36, 7.69, 47.7], [-2.1, 7.44, 46.93], [-4.36, 7.65, 45.39], [-2.11, 7.39, 44.63], [-3.54, 5.59, 43.88], [-2.1, 7.35, 42.31], [-3.54, 5.56, 41.56], [-4.36, 7.63, 40.81], [-3.54, 5.55, 39.23], [-4.36, 7.62, 38.48], [-2.11, 7.37, 37.73], [-4.36, 7.59, 36.16], [-2.1, 7.34, 35.42], [-3.54, 5.56, 34.65], [-2.08, 7.3, 33.1], [-3.49, 5.54, 32.34], [-4.33, 7.6, 31.59], [-2.3, 13.37, 48.47], [-7.43, 10.01, 47.7], [-5.17, 9.76, 46.93], [-7.43, 9.96, 45.39], [-5.18, 9.71, 44.63], [-2.31, 13.32, 43.88], [-5.18, 9.67, 42.31], [-2.31, 13.28, 41.56], [-7.43, 9.94, 40.81], [-2.31, 13.27, 39.23], [-7.43, 9.94, 38.48], [-5.18, 9.69, 37.73], [-7.42, 9.89, 36.16], [-5.19, 9.65, 35.39], [-2.32, 13.25, 34.62], [-5.22, 9.61, 33.08], [-2.32, 13.2, 32.28], [-7.52, 9.82, 31.55]], "largest_force_eV_per_A": 0.014}, "run_times": ["structure search with the learned potential PET-MAD and D3 (254 atoms): 363 s on 16 vCPUs (AMD EPYC).", "r²SCAN+rVV10 potentials and edges of a bulk crystal in our DFT code, 2 runs (3 to 8 atoms): 5 to 9 s each on 16 vCPUs (AMD EPYC, Intel Xeon).", "HSE06 band edges of a bulk crystal in our DFT code, 2 runs (3 to 8 atoms): 5 to 12 s each on 16 vCPUs (AMD EPYC, Intel Xeon).", "r²SCAN+rVV10 relaxation of a slab in our DFT code, 3 runs (126 to 254 atoms): 182 to 3,740 s each on 16 vCPUs (AMD EPYC, Intel Xeon).", "r²SCAN+rVV10 single point of a slab in our DFT code, 3 runs (126 to 254 atoms): 109 to 961 s each on 16 vCPUs (AMD EPYC, Intel Xeon)."]}